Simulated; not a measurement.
{"series": "Grain boundaries in ZrN (rock salt): the misorientation of the (310) twin, on other planes through [001]", "what_changes": "the plane's inclination to (310)", "about": "These values are gathered from the members' own records, and the series may have further members that aren't given here. A pair of members is compared in the methods that have both. The methods disagree on it if two put it in opposite orders, each by more than any stated margin, and it's otherwise too close to tell if one is within that margin. Signs are counted likewise. A percentage is null where the mean size is within the margin. Agreement between methods doesn't show that they're right.", "quantities": [{"quantity": "the boundary's energy, in J/m²", "methods_and_checks": ["DFT at 0 K in the DFT code, on the lowest form that a search with potentials found, but for any that was set aside. r²SCAN relaxed it, and PBEsol and RPBE are single points, scaled to their own bulk volumes. The boundary has the crystal's own composition. The parted faces keep the boundary's repeat, with no larger reconstruction, and may keep part of the boundary. A larger repeat or a further search may find a weaker cut. Our energies of conducting compounds' boundaries have no lab check, as we found no usable measurement."], "members": [{"member": "0.0°, Σ5 (310)[001] symmetric tilt boundary", "note": "On average its cut runs about 3 Å to one side of the boundary's plane, so one face may keep most or all of the boundary.", "r²SCAN": 1.948, "PBEsol": 2.136, "RPBE": 1.743}, {"member": "45.0°, Σ5 (210)[001] symmetric tilt boundary", "r²SCAN": 1.931, "PBEsol": 2.121, "RPBE": 1.595}], "agreement": {"margin": 0.02, "all methods": {"on_each_member's_sign": {"agree": 2, "disagree": 0}, "on_each_pair's_order": {"agree": 0, "disagree": 0, "too_close_to_tell": 1}}, "PBEsol against r²SCAN": {"on_each_member's_sign": {"agree": 2, "disagree": 0}, "on_each_pair's_order": {"agree": 0, "disagree": 0, "too_close_to_tell": 1}, "mean_difference": 0.189, "mean_absolute_difference_as_percent_of_the_mean_size": 9.7, "mean_absolute_difference_in_changes_between_members_as_percent_of_their_mean_size": null}, "RPBE against r²SCAN": {"on_each_member's_sign": {"agree": 2, "disagree": 0}, "on_each_pair's_order": {"agree": 0, "disagree": 0, "too_close_to_tell": 1}, "mean_difference": -0.27, "mean_absolute_difference_as_percent_of_the_mean_size": 13.9, "mean_absolute_difference_in_changes_between_members_as_percent_of_their_mean_size": null}}}, {"quantity": "the work of separation, in J/m²", "methods_and_checks": ["DFT at 0 K in the DFT code, on the lowest form that a search with potentials found, but for any that was set aside. r²SCAN relaxed it, and PBEsol and RPBE are single points, scaled to their own bulk volumes. The boundary has the crystal's own composition. The parted faces keep the boundary's repeat, with no larger reconstruction, and may keep part of the boundary. A larger repeat or a further search may find a weaker cut. Our energies of conducting compounds' boundaries have no lab check, as we found no usable measurement."], "members": [{"member": "0.0°, Σ5 (310)[001] symmetric tilt boundary", "note": "On average its cut runs about 3 Å to one side of the boundary's plane, so one face may keep most or all of the boundary.", "r²SCAN": 2.18, "PBEsol": 2.12, "RPBE": 1.49}, {"member": "45.0°, Σ5 (210)[001] symmetric tilt boundary", "r²SCAN": 2.58, "PBEsol": 2.56, "RPBE": 2.0}], "agreement": {"margin": 0.04, "all methods": {"on_each_member's_sign": {"agree": 2, "disagree": 0}, "on_each_pair's_order": {"agree": 1, "disagree": 0}}, "PBEsol against r²SCAN": {"on_each_member's_sign": {"agree": 2, "disagree": 0}, "on_each_pair's_order": {"agree": 1, "disagree": 0}, "mean_difference": -0.04, "mean_absolute_difference_as_percent_of_the_mean_size": 1.7, "mean_absolute_difference_in_changes_between_members_as_percent_of_their_mean_size": 10.0}, "RPBE against r²SCAN": {"on_each_member's_sign": {"agree": 2, "disagree": 0}, "on_each_pair's_order": {"agree": 1, "disagree": 0}, "mean_difference": -0.635, "mean_absolute_difference_as_percent_of_the_mean_size": 26.7, "mean_absolute_difference_in_changes_between_members_as_percent_of_their_mean_size": 27.5}}}, {"quantity": "the excess volume, in Å³/Å²", "methods_and_checks": ["DFT at 0 K in the DFT code, on the lowest form that a search with potentials found, but for any that was set aside. r²SCAN relaxed it, and PBEsol and RPBE are single points, scaled to their own bulk volumes. The boundary has the crystal's own composition. The parted faces keep the boundary's repeat, with no larger reconstruction, and may keep part of the boundary. A larger repeat or a further search may find a weaker cut. Our energies of conducting compounds' boundaries have no lab check, as we found no usable measurement."], "members": [{"member": "0.0°, Σ5 (310)[001] symmetric tilt boundary", "note": "On average its cut runs about 3 Å to one side of the boundary's plane, so one face may keep most or all of the boundary.", "r²SCAN": 0.68}, {"member": "45.0°, Σ5 (210)[001] symmetric tilt boundary", "r²SCAN": 1.07}]}]}